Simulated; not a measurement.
{"series": "Adsorption of the compounds MCl4 on hydroxylated tetragonal SrTiO₃(001), SrO-ended, with 3.3 OH that bridge two Sr and 3.3 lattice OH per nm²", "what_changes": "the central atom M", "about": "These values are gathered from the members' own records, and the series may have further members that aren't given here. A pair of members is compared in the methods that have both. The methods disagree on it if two put it in opposite orders, each by more than any stated margin, and it's otherwise too close to tell if one is within that margin. Signs are counted likewise. A percentage is null where the mean size is within the margin. Agreement between methods doesn't show that they're right.", "quantities": [{"quantity": "adsorption energy, in eV", "methods_and_checks": ["Plane-wave PAW DFT, with one adsorbate in a periodic slab's cell. A learned potential proposed the poses, r²SCAN+rVV10 relaxed the best, and the other functionals took its lowest structure, which they relaxed again on metals and left as it was elsewhere, so another form may be lower in them. Each value is for the lowest structure found in which the adsorbate stays whole, counted from the clean slab and the free adsorbate, and is negative for binding. A member that reacted in every start, or in effect in its lowest structure, is missing. Reactions weren't searched for and no barrier was calculated, so a member with no remark on a lower product may be only metastable too. Members can also differ in their cell, as each one's coverage shows, and unlike surfaces in their slab's thickness and in how fully they're ended."], "members": [{"member": "SiCl4", "note": "0.8 per nm²; Si bonded to the surface's O at 1.69 Å, with 1 Ti–O bond of the slab opened; counted from a metastable form of the clean slab; the search also met a lower product of a reaction, at -3.23 eV in r²SCAN+rVV10; its class is unchecked against measurements", "r²SCAN+rVV10": -2.94, "rev-vdW-DF2": -2.56, "RPBE-D3": -2.25, "HSE06-D3": -3.17, "ωB97M-V": -3.02}, {"member": "TiCl4", "note": "0.8 per nm²; Ti bonded to the surface's O at 1.84 Å, hydrogen-bonded, with 1 Ti–O and 1 Sr–O bonds of the slab opened; counted from a metastable form of the clean slab; its class is unchecked against measurements", "r²SCAN+rVV10": -3.71, "rev-vdW-DF2": -3.18, "RPBE-D3": -2.99, "HSE06-D3": -4.0, "ωB97M-V": -3.8}, {"member": "ZrCl4", "note": "0.8 per nm²; Zr bonded to the surface's O at 2.03 Å, with 1 Ti–O and 1 Sr–O bonds of the slab opened; counted from a metastable form of the clean slab; its class is unchecked against measurements", "r²SCAN+rVV10": -4.11, "rev-vdW-DF2": -3.56, "RPBE-D3": -3.31, "HSE06-D3": -4.36, "ωB97M-V": -4.31}, {"member": "HfCl4", "note": "0.8 per nm²; Hf bonded to the surface's O at 2.03 Å, with 1 Ti–O and 1 Sr–O bonds of the slab opened; counted from a metastable form of the clean slab; its class is unchecked against measurements", "r²SCAN+rVV10": -4.2, "rev-vdW-DF2": -3.61, "RPBE-D3": -3.31, "HSE06-D3": -4.41, "ωB97M-V": -4.37}], "agreement": {"margin": 0.05, "all methods": {"on_each_member's_sign": {"agree": 4, "disagree": 0}, "on_each_pair's_order": {"agree": 5, "disagree": 0, "too_close_to_tell": 1}}, "rev-vdW-DF2 against r²SCAN+rVV10": {"on_each_member's_sign": {"agree": 4, "disagree": 0}, "on_each_pair's_order": {"agree": 5, "disagree": 0, "too_close_to_tell": 1}, "mean_difference": 0.513, "mean_absolute_difference_as_percent_of_the_mean_size": 13.7, "mean_absolute_difference_in_changes_between_members_as_percent_of_their_mean_size": 15.6}, "RPBE-D3 against r²SCAN+rVV10": {"on_each_member's_sign": {"agree": 4, "disagree": 0}, "on_each_pair's_order": {"agree": 5, "disagree": 0, "too_close_to_tell": 1}, "mean_difference": 0.775, "mean_absolute_difference_as_percent_of_the_mean_size": 20.7, "mean_absolute_difference_in_changes_between_members_as_percent_of_their_mean_size": 16.3}, "HSE06-D3 against r²SCAN+rVV10": {"on_each_member's_sign": {"agree": 4, "disagree": 0}, "on_each_pair's_order": {"agree": 5, "disagree": 0, "too_close_to_tell": 1}, "mean_difference": -0.245, "mean_absolute_difference_as_percent_of_the_mean_size": 6.6, "mean_absolute_difference_in_changes_between_members_as_percent_of_their_mean_size": 6.2}, "ωB97M-V against r²SCAN+rVV10": {"on_each_member's_sign": {"agree": 4, "disagree": 0}, "on_each_pair's_order": {"agree": 6, "disagree": 0}, "mean_difference": -0.135, "mean_absolute_difference_as_percent_of_the_mean_size": 3.6, "mean_absolute_difference_in_changes_between_members_as_percent_of_their_mean_size": 10.5}}}]}